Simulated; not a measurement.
{"material": "P4/mmm TiAl(101) on P2₁/m TiS₃(001)", "family": "metals on semiconductors and insulators", "design": {"substrate": "TiS3", "film": "TiAl", "fit": 1}, "method": "One abrupt interface between two stoichiometric slabs in vacuum, at 0 K, with the film strained to the substrate. Indices are on the axes of each space group's standard setting. Each crystal was relaxed beforehand in r²SCAN+rVV10 in VASP. The learned potential PET-MAD ranked its faces and endings, and with D3 chose the arrangement, and but for magnetic metals and some other magnets set the film's thinning and inner displacements and each slab's far face, which DFT holds as they are. r²SCAN+rVV10 in our DFT code (PAW, 480 eV, dipole correction) relaxed up to 6 Å on each side of the interface, and the same atoms of each slab alone, for up to three pairs of endings. The values are those of the pair with the highest work of separation less the cost of its two cuts, which is the potential's less what the bare slabs gain in DFT. Band edges are those of the unstrained bulk crystals in HSE06, plus any spin–orbit shift from r²SCAN in VASP, lined up by the atoms' potentials in each slab's middle, and followed to the interface along any field there.", "check_against_measurements": {"summary": "The barriers were compared with published measurements on 249 pairs, whatever face was measured and with a pair's two barriers related by its measured gap, and were 0.45 eV off for electrons and 0.53 for holes (root mean square), with the largest misses on wide gaps. Their differences between two substrates under one metal beat predicting none, though for electrons only narrowly without the gaps of over 5 eV, but those between two metals on one substrate didn't: they were 0.44 eV off against 0.38, though 70% of those measured at 0.2 eV or more had the right sign. The works were compared with those of 62 pairs, mostly from liquid drops on ceramics or glass and then raised by 28% (the median by which the solid metals' calculated surface energies exceed their liquids' measured surface tensions), and were 0.76 J/m² too high on average, most of all on nitrides, SiC and diamond, and their differences were worse than predicting none (1.04 against 0.54 J/m²). The dipole is unchecked. Where two metals' barriers were calculated to differ by 0.65 eV or more, the measured difference was typically a third of that, so a ranking of metals is the calculation's, and may not hold in real contacts. The 25 electron barriers that were calculated at 0.6 eV or less, with 1.5 eV or more for holes, were 0.5 eV too low on average. About a fifth of the library was added after this comparison: most of its magnets, ordered alloys and semimetals, every crystal of over 24 atoms, and those with Pr, Nd or a noble gas. Eleven electron barriers with those metals, seven of them Cr's, were then 0.77 eV off, or 0.43 without Cr on BN, which was 2.2 eV too low. Three more were stopped unfinished.", "properties": {"electron barrier": {"bar": "missed, with an error in a change of substrate of 0.63 eV, against a bar of 0.40 and 1.31 for predicting no change", "least_change_taken_as_resolved": "0.65 eV"}, "hole barrier": {"bar": "missed, with an error in a change of substrate of 0.80 eV, against a bar of 0.40 and 1.71 for predicting no change", "least_change_taken_as_resolved": "0.8 eV"}}, "failed": {"a barrier's change between two metals on one substrate": "an error of 0.44 eV, against a bar of 0.40 and 0.38 for predicting no change", "work of separation": "an error in a change of 1.04 J/m², against a bar of 0.45 and 0.54 for predicting no change"}}, "known_limit": "Against measurements of liquid metals on crystals with a gap, this method's works of separation did worse than predicting no change. They are those of ideal, clean faces, and can be many times the measured ones, above all on diamond, SiC and nitrides.", "warnings": ["Nothing tests how far the two crystals would react in time, or whether this interface could be grown. Other faces, endings or oxygen contents can give very different values."], "caution": "Some of these results are doubtful; see the notes after them.", "substrate": {"formula": "TiS3", "space_group": "P2_1/m", "lattice_lengths_A": [4.988, 3.403, 8.81], "face": "(001)", "cells_in_the_ending": 1, "outer_planes_before_relaxing": "S₂, Ti at 1.5 Å, S at 2.4 Å", "on_the_relaxed_bare_face": "each element's outermost atom lies at a depth of 0.0 Å for S and 1.5 Å for Ti", "hse06_gap_eV": 1.09, "r2scan_rvv10_gap_without_spin_orbit_coupling_eV": 0.49, "spin_orbit_coupling_included": false, "bare_ionisation_energy_eV": 5.85, "bare_electron_affinity_eV": 4.76}, "film": {"formula": "TiAl", "space_group": "P4/mmm", "lattice_lengths_A": [2.806, 2.806, 4.061], "face": "(101)", "cells_in_the_ending": 1, "outer_planes_before_relaxing": "TiAl, TiAl at 2.3 Å", "on_the_relaxed_bare_face": "each element's outermost atom lies at a depth of 0.0 Å for Al and 0.1 Å for Ti", "note": "The lattice lengths are the unstrained crystal's, and the bare levels the strained film's.", "bare_work_function_eV": 4.39}, "fit": "6 cells of TiAl(101) on 5 of TiS₃(001), with [10-1] along [100], in 84.9 Å² and 180 atoms; the film is strained by +1.1% and +1.0% in the plane and −0.3% along its normal", "values": {"electron_barrier_eV": 0.09, "hole_barrier_eV": 0.99, "work_of_separation_J_per_m2": 2.24, "shortest_distance_across_A": 2.25, "interface_dipole_eV": -0.46}, "standard_errors": {"electron_barrier_eV": 0.2, "hole_barrier_eV": 0.2, "interface_dipole_eV": 0.2}, "definitions": {"electron_barrier_eV": "The substrate's conduction edge less the Fermi level.", "hole_barrier_eV": "The Fermi level less the substrate's valence edge.", "work_of_separation_J_per_m2": "The energy to part the interface into two relaxed slabs, with the film still strained.", "shortest_distance_across_A": "The shortest distance between an atom of the substrate and one of the film.", "interface_dipole_eV": "How far joining raises the film's levels against the substrate's, from where a common vacuum level puts them.", "standard_errors": "Rough allowances for tied endings, a field in a slab, charge in r²SCAN's bands or a semimetal's gap on the k-mesh. They aren't statistical, and leave out the method's own error."}, "search": ["the learned potential PET-MAD, with D3's dispersion, relaxed 32 placings, and has a work of separation of 2.19 J/m² for this one", "TiS₃ ends, before relaxing and in one cell of its face, in S₂, Ti at 1.5 Å, S at 2.4 Å", "TiAl ends, before relaxing and in one cell of its face, in TiAl, TiAl at 2.3 Å", "TiAl's (101) is (111) on the fcc-like axes that are often used for it"], "other_endings": [], "bonding": "shortest distance across 2.25 Å (Al–S, the film's atom first); contacts within 1.17 times their covalent radii and 0.7 Å of both atoms' shortest: Al–S 10.6 per nm² at 2.25–2.57 Å, Ti–S 22.4 per nm² at 2.31–2.73 Å, Ti–Ti 2.4 per nm² at 3.08–3.15 Å", "structure": {"cell_A": [[0.0, 4.988, 0.0], [-17.014, 0.0, 0.0], [0.0, 0.0, 48.0]], "symbols": "S S Ti S S Ti S S S S Ti S S Ti S S S S Ti S S Ti S S S S Ti S S Ti S S S S Ti S S Ti S S S S Ti S S Ti S S S S Ti S S Ti S S S S Ti S S Ti S S S S Ti S S Ti S S S S Ti S S Ti S S S S Ti S S Ti S S S S Ti S S Ti S S S S Ti S S Ti S S S S Ti S S Ti S S S S Ti S S Ti S S Ti Al Ti Al Ti Al Ti Al Ti Al Ti Al Ti Al Ti Al Ti Al Ti Al Ti Al Ti Al Ti Al Ti Al Ti Al Ti Al Ti Al Ti Al Ti Al Ti Al Ti Al Ti Al Ti Al Ti Al Ti Al Ti Al Ti Al Ti Al Ti Al Ti Al", "substrate_atoms": 120, "positions_from_the_learned_potential_A": [[-12.76, 4.88, 6.84], [-12.77, 1.92, 6.85], [-11.06, 0.9, 8.34], [-11.06, 3.4, 9.24], [-12.76, 0.9, 10.11], [-12.76, 3.39, 11.0], [-11.06, 2.37, 12.49], [-11.06, 4.4, 12.52], [-12.76, 1.03, 15.55], [-12.76, 3.06, 15.58], [-11.06, 2.03, 17.07], [-11.06, 4.53, 17.97], [-12.76, 2.03, 18.84], [-12.76, 4.53, 19.74], [-11.06, 3.51, 21.23], [-11.06, 0.55, 21.25], [-12.76, 2.17, 24.29], [-12.76, 4.2, 24.32], [-11.06, 3.17, 25.8], [-11.07, 0.68, 26.75], [-12.78, 3.16, 27.58], [-12.82, 0.67, 28.5], [-11.19, 4.44, 30.01], [-11.28, 1.92, 30.05], [-9.35, 4.88, 6.84], [-9.36, 1.92, 6.85], [-7.66, 0.9, 8.34], [-7.66, 3.4, 9.24], [-9.36, 0.9, 10.11], [-9.36, 3.39, 11.0], [-7.66, 2.37, 12.49], [-7.66, 4.4, 12.52], [-9.36, 1.03, 15.55], [-9.36, 3.06, 15.58], [-7.66, 2.03, 17.07], [-7.66, 4.53, 17.97], [-9.36, 2.03, 18.84], [-9.36, 4.53, 19.74], [-7.66, 3.51, 21.23], [-7.66, 0.55, 21.25], [-9.36, 2.17, 24.29], [-9.36, 4.2, 24.32], [-7.66, 3.17, 25.8], [-7.67, 0.68, 26.72], [-9.39, 3.18, 27.58], [-9.36, 0.72, 28.5], [-7.66, 4.45, 29.8], [-7.64, 1.99, 29.83], [-5.95, 4.88, 6.84], [-5.96, 1.92, 6.85], [-4.25, 0.9, 8.34], [-4.25, 3.4, 9.24], [-5.95, 0.9, 10.11], [-5.96, 3.39, 11.0], [-4.25, 2.37, 12.49], [-4.25, 4.4, 12.52], [-5.96, 1.03, 15.55], [-5.96, 3.06, 15.58], [-4.25, 2.03, 17.07], [-4.25, 4.53, 17.97], [-5.96, 2.03, 18.84], [-5.96, 4.53, 19.74], [-4.25, 3.51, 21.23], [-4.25, 0.55, 21.25], [-5.96, 2.17, 24.29], [-5.96, 4.2, 24.32], [-4.25, 3.17, 25.8], [-4.24, 0.68, 26.76], [-5.91, 3.18, 27.58], [-6.0, 0.72, 28.44], [-4.09, 4.44, 30.03], [-4.0, 1.92, 30.07], [-2.55, 4.88, 6.84], [-2.56, 1.92, 6.85], [-0.85, 0.9, 8.34], [-0.85, 3.4, 9.24], [-2.55, 0.9, 10.11], [-2.55, 3.39, 11.0], [-0.85, 2.37, 12.49], [-0.85, 4.4, 12.52], [-2.55, 1.03, 15.55], [-2.55, 3.06, 15.58], [-0.85, 2.03, 17.07], [-0.85, 4.53, 17.97], [-2.55, 2.03, 18.84], [-2.55, 4.53, 19.74], [-0.85, 3.51, 21.23], [-0.85, 0.55, 21.25], [-2.55, 2.17, 24.29], [-2.55, 4.2, 24.32], [-0.85, 3.17, 25.8], [-0.84, 0.67, 26.7], [-2.52, 3.16, 27.58], [-2.47, 0.66, 28.51], [-0.76, 4.39, 29.96], [-0.73, 1.87, 29.97], [-16.16, 4.88, 6.84], [-16.17, 1.92, 6.85], [-14.46, 0.9, 8.34], [-14.46, 3.4, 9.24], [-16.16, 0.9, 10.11], [-16.16, 3.39, 11.0], [-14.46, 2.37, 12.49], [-14.46, 4.4, 12.52], [-16.16, 1.03, 15.55], [-16.16, 3.06, 15.58], [-14.46, 2.03, 17.07], [-14.46, 4.53, 17.97], [-16.16, 2.03, 18.84], [-16.16, 4.53, 19.74], [-14.46, 3.51, 21.23], [-14.46, 0.55, 21.25], [-16.16, 2.17, 24.29], [-16.16, 4.2, 24.32], [-14.46, 3.17, 25.8], [-14.47, 0.67, 26.7], [-16.16, 3.15, 27.56], [-16.16, 0.63, 28.48], [-14.53, 4.39, 29.95], [-14.56, 1.87, 29.97], [-7.65, 2.09, 41.04], [-9.07, 4.57, 41.16], [-7.65, 0.49, 38.78], [-9.07, 2.99, 38.8], [-7.65, 3.88, 36.5], [-9.07, 1.39, 36.5], [-7.65, 2.25, 34.29], [-9.05, 4.78, 34.27], [-7.66, 0.67, 31.85], [-9.03, 3.2, 32.17], [-10.49, 2.09, 41.04], [-11.91, 4.57, 41.16], [-10.49, 0.49, 38.78], [-11.9, 2.99, 38.8], [-10.49, 3.88, 36.5], [-11.91, 1.39, 36.5], [-10.48, 2.28, 34.28], [-11.92, 4.8, 34.21], [-10.41, 0.66, 31.96], [-11.85, 3.17, 32.13], [-13.32, 2.09, 41.04], [-14.74, 4.57, 41.16], [-13.32, 0.49, 38.78], [-14.74, 2.99, 38.8], [-13.32, 3.88, 36.5], [-14.74, 1.39, 36.5], [-13.31, 2.24, 34.18], [-14.74, 4.8, 34.11], [-13.11, 0.65, 31.56], [-14.7, 3.12, 32.06], [-16.16, 2.09, 41.04], [-0.56, 4.57, 41.16], [-16.16, 0.49, 38.78], [-0.56, 2.99, 38.8], [-16.16, 3.88, 36.5], [-0.56, 1.39, 36.5], [-16.16, 2.26, 34.15], [-0.56, 4.79, 34.11], [-16.15, 0.64, 31.48], [-0.6, 3.12, 32.06], [-1.98, 2.09, 41.04], [-3.4, 4.57, 41.16], [-1.98, 0.49, 38.78], [-3.4, 2.99, 38.8], [-1.98, 3.88, 36.5], [-3.4, 1.39, 36.5], [-1.99, 2.24, 34.18], [-3.39, 4.8, 34.21], [-2.2, 0.66, 31.54], [-3.45, 3.18, 32.13], [-4.82, 2.09, 41.04], [-6.24, 4.57, 41.16], [-4.82, 0.49, 38.78], [-6.23, 2.99, 38.8], [-4.82, 3.88, 36.5], [-6.23, 1.39, 36.5], [-4.82, 2.29, 34.27], [-6.25, 4.78, 34.27], [-4.9, 0.66, 31.96], [-6.28, 3.2, 32.16]], "relaxed_positions_A": [[-12.76, 4.88, 6.84], [-12.77, 1.92, 6.85], [-11.06, 0.9, 8.34], [-11.06, 3.4, 9.24], [-12.76, 0.9, 10.11], [-12.76, 3.39, 11.0], [-11.06, 2.37, 12.49], [-11.06, 4.4, 12.52], [-12.76, 1.03, 15.55], [-12.76, 3.06, 15.58], [-11.06, 2.03, 17.07], [-11.06, 4.53, 17.97], [-12.76, 2.03, 18.84], [-12.76, 4.53, 19.74], [-11.06, 3.51, 21.23], [-11.06, 0.55, 21.25], [-12.76, 2.17, 24.29], [-12.76, 4.2, 24.32], [-11.06, 3.17, 25.8], [-11.07, 0.68, 26.69], [-12.74, 3.19, 27.57], [-12.71, 0.69, 28.48], [-11.08, 4.47, 29.97], [-11.0, 1.94, 29.95], [-9.35, 4.88, 6.84], [-9.36, 1.92, 6.85], [-7.66, 0.9, 8.34], [-7.66, 3.4, 9.24], [-9.36, 0.9, 10.11], [-9.36, 3.39, 11.0], [-7.66, 2.37, 12.49], [-7.66, 4.4, 12.52], [-9.36, 1.03, 15.55], [-9.36, 3.06, 15.58], [-7.66, 2.03, 17.07], [-7.66, 4.53, 17.97], [-9.36, 2.03, 18.84], [-9.36, 4.53, 19.74], [-7.66, 3.51, 21.23], [-7.66, 0.55, 21.25], [-9.36, 2.17, 24.29], [-9.36, 4.2, 24.32], [-7.66, 3.17, 25.8], [-7.72, 0.64, 26.68], [-9.37, 3.17, 27.56], [-9.41, 0.69, 28.45], [-7.9, 4.46, 29.99], [-7.78, 1.92, 29.97], [-5.95, 4.88, 6.84], [-5.96, 1.92, 6.85], [-4.25, 0.9, 8.34], [-4.25, 3.4, 9.24], [-5.95, 0.9, 10.11], [-5.96, 3.39, 11.0], [-4.25, 2.37, 12.49], [-4.25, 4.4, 12.52], [-5.96, 1.03, 15.55], [-5.96, 3.06, 15.58], [-4.25, 2.03, 17.07], [-4.25, 4.53, 17.97], [-5.96, 2.03, 18.84], [-5.96, 4.53, 19.74], [-4.25, 3.51, 21.23], [-4.25, 0.55, 21.25], [-5.96, 2.17, 24.29], [-5.96, 4.2, 24.32], [-4.25, 3.17, 25.8], [-4.33, 0.67, 26.8], [-5.97, 3.14, 27.64], [-6.18, 0.69, 28.48], [-4.9, 4.58, 30.29], [-3.01, 1.98, 30.35], [-2.55, 4.88, 6.84], [-2.56, 1.92, 6.85], [-0.85, 0.9, 8.34], [-0.85, 3.4, 9.24], [-2.55, 0.9, 10.11], [-2.55, 3.39, 11.0], [-0.85, 2.37, 12.49], [-0.85, 4.4, 12.52], [-2.55, 1.03, 15.55], [-2.55, 3.06, 15.58], [-0.85, 2.03, 17.07], [-0.85, 4.53, 17.97], [-2.55, 2.03, 18.84], [-2.55, 4.53, 19.74], [-0.85, 3.51, 21.23], [-0.85, 0.55, 21.25], [-2.55, 2.17, 24.29], [-2.55, 4.2, 24.32], [-0.85, 3.17, 25.8], [-0.76, 0.74, 26.7], [-2.56, 3.2, 27.56], [-2.45, 0.72, 28.32], [-1.02, 4.53, 29.73], [0.1, 2.06, 30.4], [-16.16, 4.88, 6.84], [-16.17, 1.92, 6.85], [-14.46, 0.9, 8.34], [-14.46, 3.4, 9.24], [-16.16, 0.9, 10.11], [-16.16, 3.39, 11.0], [-14.46, 2.37, 12.49], [-14.46, 4.4, 12.52], [-16.16, 1.03, 15.55], [-16.16, 3.06, 15.58], [-14.46, 2.03, 17.07], [-14.46, 4.53, 17.97], [-16.16, 2.03, 18.84], [-16.16, 4.53, 19.74], [-14.46, 3.51, 21.23], [-14.46, 0.55, 21.25], [-16.16, 2.17, 24.29], [-16.16, 4.2, 24.32], [-14.46, 3.17, 25.8], [-14.45, 0.7, 26.74], [-16.13, 3.19, 27.59], [-16.09, 0.73, 28.56], [-14.36, 4.53, 30.03], [-14.09, 1.98, 30.08], [-6.81, 2.28, 41.1], [-8.23, 4.75, 41.22], [-6.81, 0.68, 38.84], [-8.22, 3.17, 38.86], [-6.81, 4.07, 36.56], [-8.22, 1.57, 36.56], [-6.81, 2.43, 34.24], [-8.24, 4.94, 34.18], [-6.71, 0.69, 31.84], [-8.24, 3.23, 32.13], [-9.64, 2.28, 41.1], [-11.06, 4.75, 41.22], [-9.64, 0.68, 38.84], [-11.06, 3.17, 38.86], [-9.64, 4.07, 36.56], [-11.06, 1.57, 36.56], [-9.64, 2.38, 34.25], [-11.05, 4.95, 34.13], [-9.51, 0.72, 31.53], [-11.03, 3.23, 32.1], [-12.48, 2.28, 41.1], [-13.9, 4.75, 41.22], [-12.48, 0.68, 38.84], [-13.89, 3.17, 38.86], [-12.48, 4.07, 36.56], [-13.9, 1.57, 36.56], [-12.46, 2.43, 34.24], [-13.87, 5.0, 34.21], [-12.5, 0.77, 31.61], [-13.86, 3.32, 32.15], [-15.31, 2.28, 41.1], [0.28, 4.75, 41.22], [-15.31, 0.68, 38.84], [0.28, 3.17, 38.86], [-15.31, 4.07, 36.56], [0.28, 1.57, 36.56], [-15.3, 2.51, 34.27], [0.28, 5.01, 34.27], [-15.34, 0.91, 31.91], [0.29, 3.46, 32.15], [-1.14, 2.28, 41.1], [-2.55, 4.75, 41.22], [-1.14, 0.68, 38.84], [-2.55, 3.17, 38.86], [-1.13, 4.07, 36.56], [-2.55, 1.57, 36.56], [-1.13, 2.48, 34.26], [-2.53, 4.98, 34.31], [-1.22, 0.82, 31.84], [-2.55, 3.4, 32.1], [-3.97, 2.28, 41.1], [-5.39, 4.75, 41.22], [-3.97, 0.68, 38.84], [-5.39, 3.17, 38.86], [-3.97, 4.07, 36.56], [-5.39, 1.57, 36.56], [-3.97, 2.52, 34.3], [-5.43, 4.94, 34.29], [-4.03, 0.82, 32.12], [-5.37, 3.2, 32.07]], "largest_force_eV_per_A": 0.079}, "notes_on_the_results": {"warnings": ["The Fermi level has reached r²SCAN's own conduction band, whose carriers hold it back, so the barriers are less sure. The edges are read just behind the relaxed atoms.", "The joined cell has rearranged, moving an atom of S in TiS₃ by 1.3 Å, and another search could end elsewhere.", "The crystals have begun to react or mix, and the values include that. These atoms have lost at least half of their shortest bonds to their own crystal, and are bonded to the other: 3 S of TiS₃ (from S to Al) and 1 S of TiS₃ (from S to Ti)."]}, "run_times": ["structure search with the learned potential PET-MAD and D3 (180 atoms): 387 s on 16 vCPUs (AMD EPYC).", "r²SCAN+rVV10 potentials and edges of a bulk crystal in our DFT code (8 atoms): 4 s on 16 vCPUs (AMD EPYC).", "HSE06 band edges of a bulk crystal in our DFT code (8 atoms): 6 s on 16 vCPUs (AMD EPYC).", "r²SCAN+rVV10 relaxation of a slab in our DFT code, 5 runs (60 to 180 atoms): 96 to 4,092 s each on 16 vCPUs (Intel Xeon).", "r²SCAN+rVV10 single point of a slab in our DFT code, 3 runs (60 to 180 atoms): 44 to 374 s each on 16 vCPUs (Intel Xeon)."]}